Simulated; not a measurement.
{"series": "Single impacts of Ar at 25 eV on bare monoclinic ZrO₂(-111), along the normal", "what_changes": "the aim", "about": "These values are gathered from the members' own records, and the series may have further members that aren't given here. A pair of members is compared in the methods that have both. The methods disagree on it if two put it in opposite orders, each by more than any stated margin, and it's otherwise too close to tell if one is within that margin. Signs are counted likewise. A percentage is null where the mean size is within the margin. Agreement between methods doesn't show that they're right.", "quantities": [{"quantity": "the share of its energy that the projectile takes away, in %", "methods_and_checks": ["Each value is from one trajectory of a neutral atom into a slab at rest, by Born–Oppenheimer dynamics in VASP in the functional that is named. It hasn't been checked against measurements. The periodic cells are small, which can change what leaves and the damage. Such cells were tested against much larger ones with Ar, on a learned potential. Where either cell lost an atom off its top, both lost as many in about 70%. The counts of broken bonds differed by 28% of their mean. Bonds are judged by distance."], "members": [{"member": "a point 0.1 Å from the highest Zr atom", "note": "In r²SCAN: The Ar is reflected, and keeps 5.74 eV (23.0% of its energy). Nothing else leaves within 274 fs. Once relaxed, the slab's remaining atoms are within 0.3 Å of their places, and no bond between them is broken or new.", "r²SCAN": 23.0}, {"member": "point 1 of an evenly scattered sequence", "note": "In r²SCAN: The Ar is reflected, and keeps 2.44 eV (9.8% of its energy). Nothing else leaves within 291 fs. No bond is left broken or new.", "r²SCAN": 9.8}]}, {"quantity": "the projectile's greatest depth beneath the host's highest atom, in Å", "methods_and_checks": ["Each value is from one trajectory of a neutral atom into a slab at rest, by Born–Oppenheimer dynamics in VASP in the functional that is named. It hasn't been checked against measurements."], "members": [{"member": "a point 0.1 Å from the highest Zr atom", "r²SCAN": -0.58}, {"member": "point 1 of an evenly scattered sequence", "r²SCAN": 0.81}]}, {"quantity": "the greatest kinetic energy of any of the slab's atoms, in eV", "methods_and_checks": ["Each value is from one trajectory of a neutral atom into a slab at rest, by Born–Oppenheimer dynamics in VASP in the functional that is named. It hasn't been checked against measurements."], "members": [{"member": "a point 0.1 Å from the highest Zr atom", "r²SCAN": 14.68}, {"member": "point 1 of an evenly scattered sequence", "r²SCAN": 7.63}]}, {"quantity": "the potential energy at the step with the greatest force on the projectile, in eV", "methods_and_checks": ["Single points in VASP on structures from one r²SCAN trajectory for each member, counted from the slab at rest and the projectile far away. All the methods share those structures, and what an impact leaves is partly chance, so their agreement doesn't make a jump between members a trend. No such energy has been checked against a measurement."], "members": [{"member": "a point 0.1 Å from the highest Zr atom", "r²SCAN": 18.16, "r²SCAN+rVV10": 18.0, "PBEsol": 17.28, "RPBE": 18.7}, {"member": "point 1 of an evenly scattered sequence", "r²SCAN": 12.02, "r²SCAN+rVV10": 11.8, "PBEsol": 11.1, "RPBE": 12.65}], "agreement": {"margin": 0.2, "all methods": {"on_each_member's_sign": {"agree": 2, "disagree": 0}, "on_each_pair's_order": {"agree": 1, "disagree": 0}}, "r²SCAN+rVV10 against r²SCAN": {"on_each_member's_sign": {"agree": 2, "disagree": 0}, "on_each_pair's_order": {"agree": 1, "disagree": 0}, "mean_difference": -0.19, "mean_absolute_difference_as_percent_of_the_mean_size": 1.3, "mean_absolute_difference_in_changes_between_members_as_percent_of_their_mean_size": 1.0}, "PBEsol against r²SCAN": {"on_each_member's_sign": {"agree": 2, "disagree": 0}, "on_each_pair's_order": {"agree": 1, "disagree": 0}, "mean_difference": -0.9, "mean_absolute_difference_as_percent_of_the_mean_size": 6.0, "mean_absolute_difference_in_changes_between_members_as_percent_of_their_mean_size": 0.7}, "RPBE against r²SCAN": {"on_each_member's_sign": {"agree": 2, "disagree": 0}, "on_each_pair's_order": {"agree": 1, "disagree": 0}, "mean_difference": 0.585, "mean_absolute_difference_as_percent_of_the_mean_size": 3.9, "mean_absolute_difference_in_changes_between_members_as_percent_of_their_mean_size": 1.5}}}]}